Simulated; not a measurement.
{"material": "Im-3m Mo(100) on Fm-3m BaTe(100)", "family": "metals on semiconductors and insulators", "design": {"substrate": "BaTe", "film": "Mo", "fit": 1}, "method": "One abrupt interface between two stoichiometric slabs in vacuum, at 0 K, with the film strained to the substrate. Indices are on the axes of each space group's standard setting. Each crystal was relaxed beforehand in r²SCAN+rVV10 in VASP. The learned potential PET-MAD ranked its faces and endings, and with D3 chose the arrangement, and but for magnetic metals and some other magnets set the film's thinning and inner displacements and each slab's far face, which DFT holds as they are. r²SCAN+rVV10 in our DFT code (PAW, 480 eV, dipole correction) relaxed up to 6 Å on each side of the interface, and the same atoms of each slab alone, for up to three pairs of endings. The values are those of the pair with the highest work of separation less the cost of its two cuts, which is the potential's less what the bare slabs gain in DFT. Band edges are those of the unstrained bulk crystals in HSE06, plus any spin–orbit shift from r²SCAN in VASP, lined up by the atoms' potentials in each slab's middle, and followed to the interface along any field there.", "check_against_measurements": {"summary": "The barriers were compared with published measurements on 249 pairs, whatever face was measured and with a pair's two barriers related by its measured gap, and were 0.45 eV off for electrons and 0.53 for holes (root mean square), with the largest misses on wide gaps. Their differences between two substrates under one metal beat predicting none, though for electrons only narrowly without the gaps of over 5 eV, but those between two metals on one substrate didn't: they were 0.44 eV off against 0.38, though 70% of those measured at 0.2 eV or more had the right sign. The works were compared with those of 62 pairs, mostly from liquid drops on ceramics or glass and then raised by 28% (the median by which the solid metals' calculated surface energies exceed their liquids' measured surface tensions), and were 0.76 J/m² too high on average, most of all on nitrides, SiC and diamond, and their differences were worse than predicting none (1.04 against 0.54 J/m²). The dipole is unchecked. Where two metals' barriers were calculated to differ by 0.65 eV or more, the measured difference was typically a third of that, so a ranking of metals is the calculation's, and may not hold in real contacts. The 25 electron barriers that were calculated at 0.6 eV or less, with 1.5 eV or more for holes, were 0.5 eV too low on average. About a fifth of the library was added after this comparison: most of its magnets, ordered alloys and semimetals, every crystal of over 24 atoms, and those with Pr, Nd or a noble gas. Eleven electron barriers with those metals, seven of them Cr's, were then 0.77 eV off, or 0.43 without Cr on BN, which was 2.2 eV too low. Three more were stopped unfinished.", "properties": {"electron barrier": {"bar": "missed, with an error in a change of substrate of 0.63 eV, against a bar of 0.40 and 1.31 for predicting no change", "least_change_taken_as_resolved": "0.65 eV"}, "hole barrier": {"bar": "missed, with an error in a change of substrate of 0.80 eV, against a bar of 0.40 and 1.71 for predicting no change", "least_change_taken_as_resolved": "0.8 eV"}}, "failed": {"a barrier's change between two metals on one substrate": "an error of 0.44 eV, against a bar of 0.40 and 0.38 for predicting no change", "work of separation": "an error in a change of 1.04 J/m², against a bar of 0.45 and 0.54 for predicting no change"}}, "known_limit": "Against measurements of liquid metals on crystals with a gap, this method's works of separation did worse than predicting no change. They are those of ideal, clean faces, and can be many times the measured ones, above all on diamond, SiC and nitrides. Our DFT code often warns that a k-mesh, which is shifted off Γ, lacks the crystal's symmetry. For 107 bulk crystals with that warning, the HSE06 gaps were within 0.1 eV of VASP's. Its effect on the slabs is untested.", "warnings": ["Nothing tests how far the two crystals would react in time, or whether this interface could be grown. Other faces, endings or oxygen contents can give very different values."], "substrate": {"formula": "BaTe", "space_group": "Fm-3m", "lattice_lengths_A": [7.02, 7.02, 7.02], "face": "(100)", "cells_in_the_ending": 1, "outer_planes_before_relaxing": "BaTe, BaTe at 3.5 Å", "on_the_relaxed_bare_face": "each element's outermost atom lies at a depth of 0.0 Å for Te and 0.1 Å for Ba", "hse06_gap_eV": 2.04, "r2scan_rvv10_gap_without_spin_orbit_coupling_eV": 1.92, "spin_orbit_coupling_included": true, "bare_ionisation_energy_eV": 4.58, "bare_electron_affinity_eV": 2.53}, "film": {"formula": "Mo", "space_group": "Im-3m", "lattice_lengths_A": [3.149, 3.149, 3.149], "face": "(100)", "cells_in_the_ending": 1, "outer_planes_before_relaxing": "Mo, Mo at 1.6 Å", "note": "The lattice lengths are the unstrained crystal's, and the bare levels the strained film's.", "bare_work_function_eV": 3.9}, "fit": "5 cells of Mo(100) on 2 of BaTe(100), with [012] along [001], in 49.3 Å² and 64 atoms; the film is strained by −0.3% and −0.3% in the plane and +0.3% along its normal", "values": {"electron_barrier_eV": 0.33, "hole_barrier_eV": 1.71, "work_of_separation_J_per_m2": 1.37, "shortest_distance_across_A": 2.9, "interface_dipole_eV": 1.03}, "standard_errors": {}, "definitions": {"electron_barrier_eV": "The substrate's conduction edge less the Fermi level.", "hole_barrier_eV": "The Fermi level less the substrate's valence edge.", "work_of_separation_J_per_m2": "The energy to part the interface into two relaxed slabs, with the film still strained.", "shortest_distance_across_A": "The shortest distance between an atom of the substrate and one of the film.", "interface_dipole_eV": "How far joining raises the film's levels against the substrate's, from where a common vacuum level puts them."}, "search": ["the learned potential PET-MAD, with D3's dispersion, relaxed 32 placings, and has a work of separation of 1.27 J/m² for this one", "BaTe ends, before relaxing and in one cell of its face, in BaTe, BaTe at 3.5 Å"], "other_endings": [], "bonding": "shortest distance across 2.90 Å (Mo–Ba, the film's atom first); contacts within 1.17 times their covalent radii and 0.7 Å of both atoms' shortest: Mo–Ba 12.2 per nm² at 2.90–4.04 Å, Mo–Te 8.1 per nm² at 2.94 Å", "structure": {"cell_A": [[4.964, 4.964, 0.0], [-4.964, 4.964, 0.0], [0.0, 0.0, 44.8]], "symbols": "Ba Te Ba Te Ba Te Ba Te Ba Te Ba Te Ba Te Ba Te Ba Te Ba Te Ba Te Ba Te Mo Mo Mo Mo Mo Mo Mo Mo Mo Mo Mo Mo Mo Mo Mo Mo Mo Mo Mo Mo Mo Mo Mo Mo Mo Mo Mo Mo Mo Mo Mo Mo Mo Mo Mo Mo Mo Mo Mo Mo", "substrate_atoms": 24, "positions_from_the_learned_potential_A": [[-2.48, 7.45, 7.01], [0.0, 0.0, 6.93], [-4.96, 4.97, 10.41], [2.49, 2.49, 10.43], [2.48, 2.48, 13.93], [0.0, 0.0, 13.93], [0.0, 0.0, 17.44], [2.48, 2.48, 17.44], [2.48, 2.48, 20.92], [4.96, 4.96, 20.95], [-0.0, 9.92, 24.36], [-2.48, 7.44, 24.58], [-2.48, 2.49, 7.01], [0.0, 4.97, 6.93], [0.01, 4.97, 10.41], [-2.48, 2.49, 10.43], [2.48, 7.45, 13.93], [-0.0, 4.96, 13.93], [0.0, 4.96, 17.44], [2.48, 7.45, 17.44], [2.48, 7.44, 20.92], [-0.0, 4.96, 20.94], [-0.01, 4.95, 24.38], [2.47, 7.43, 24.58], [-0.99, 1.99, 37.87], [-1.99, 3.98, 36.51], [-0.99, 1.99, 34.85], [-1.99, 3.98, 33.31], [-0.99, 1.99, 31.7], [-1.98, 3.98, 30.16], [-1.0, 2.0, 28.53], [-2.08, 3.9, 27.07], [-2.97, 5.96, 37.87], [0.99, 2.98, 36.51], [-2.98, 5.96, 34.85], [0.99, 2.98, 33.31], [-2.98, 5.96, 31.7], [0.99, 2.99, 30.17], [-2.96, 5.96, 28.53], [1.07, 2.91, 27.07], [2.99, 3.98, 37.87], [1.99, 5.96, 36.51], [2.98, 3.98, 34.85], [1.98, 5.96, 33.31], [2.98, 3.97, 31.7], [1.97, 5.95, 30.17], [2.96, 3.97, 28.53], [2.07, 6.02, 27.07], [1.0, 7.95, 37.87], [-0.0, 0.0, 36.51], [0.99, 7.95, 34.85], [-0.0, 0.0, 33.31], [0.99, 7.94, 31.7], [-0.0, 0.0, 30.22], [1.0, 7.93, 28.53], [0.0, 0.0, 27.25], [0.01, 4.97, 37.87], [-0.99, 6.95, 36.51], [-0.0, 4.97, 34.85], [-1.0, 6.95, 33.31], [-0.0, 4.96, 31.68], [-0.99, 6.94, 30.17], [0.0, 4.97, 28.43], [-1.06, 7.03, 27.07]], "relaxed_positions_A": [[-2.48, 7.45, 7.01], [0.0, 0.0, 6.93], [-4.96, 4.97, 10.41], [2.49, 2.49, 10.43], [2.48, 2.48, 13.93], [0.0, 0.0, 13.93], [0.0, 0.0, 17.44], [2.48, 2.48, 17.44], [2.48, 2.48, 20.96], [4.96, 4.96, 20.94], [-0.0, 9.93, 24.36], [-2.48, 7.45, 24.53], [-2.48, 2.49, 7.01], [0.0, 4.97, 6.93], [0.01, 4.97, 10.41], [-2.48, 2.49, 10.43], [2.48, 7.45, 13.93], [0.0, 4.96, 13.93], [0.0, 4.96, 17.44], [2.48, 7.45, 17.44], [2.48, 7.45, 20.96], [-0.0, 4.96, 20.92], [-0.0, 4.96, 24.4], [2.48, 7.45, 24.53], [-0.98, 1.99, 37.87], [-1.98, 3.97, 36.51], [-0.99, 1.99, 34.84], [-1.99, 3.97, 33.31], [-0.99, 1.99, 31.69], [-1.97, 3.96, 30.18], [-0.99, 2.0, 28.55], [-2.09, 3.86, 27.1], [-2.97, 5.96, 37.87], [0.99, 2.98, 36.51], [-2.98, 5.96, 34.84], [0.99, 2.98, 33.31], [-2.98, 5.96, 31.69], [1.0, 3.0, 30.18], [-2.96, 5.95, 28.55], [1.11, 2.88, 27.1], [2.99, 3.98, 37.87], [1.99, 5.96, 36.51], [2.98, 3.97, 34.84], [1.99, 5.96, 33.31], [2.97, 3.98, 31.69], [1.97, 5.97, 30.18], [2.96, 3.98, 28.55], [2.09, 6.07, 27.1], [1.0, 7.95, 37.87], [0.0, 0.0, 36.51], [0.99, 7.95, 34.84], [-0.0, 0.0, 33.31], [0.99, 7.94, 31.69], [-0.0, 0.0, 30.21], [0.99, 7.93, 28.55], [-0.0, 0.0, 27.26], [0.01, 4.97, 37.87], [-0.99, 6.95, 36.51], [0.0, 4.97, 34.84], [-0.99, 6.95, 33.31], [-0.0, 4.97, 31.68], [-1.0, 6.93, 30.18], [-0.0, 4.97, 28.44], [-1.11, 7.06, 27.1]], "largest_force_eV_per_A": 0.064}, "run_times": ["structure search with the learned potential PET-MAD and D3 (64 atoms): 76 s on 16 vCPUs (AMD EPYC).", "r²SCAN+rVV10 potentials and edges of a bulk crystal in our DFT code (2 atoms): 9 s on 16 vCPUs (AMD EPYC).", "HSE06 band edges of a bulk crystal in our DFT code (2 atoms): 9 s on 16 vCPUs (AMD EPYC).", "r²SCAN+rVV10 relaxation of a slab in our DFT code, 3 runs (24 to 64 atoms): 27 to 107 s each on 16 vCPUs (AMD EPYC, Intel Xeon).", "r²SCAN+rVV10 single point of a slab in our DFT code, 3 runs (24 to 64 atoms): 78 to 360 s each on 16 vCPUs (AMD EPYC, Intel Xeon)."]}